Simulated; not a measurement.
{"series": "Adsorption of NH2 on TiN(111), beyond DFT", "what_changes": "how the surface is ended", "about": "These values are gathered from the members' own records, and the series may have further members that aren't given here. A pair of members is compared in the methods that have both. The methods disagree on it if two put it in opposite orders, each by more than any stated margin, and it's otherwise too close to tell if one is within that margin. Signs are counted likewise. A percentage is null where the mean size is within the margin. Agreement between methods doesn't show that they're right.", "quantities": [{"quantity": "adsorption energy, in eV", "methods_and_checks": ["Plane-wave PAW DFT, with one adsorbate in a periodic slab's cell. A learned potential proposed the poses, r²SCAN+rVV10 relaxed the best, and the other functionals took its lowest structure, which they relaxed again on metals and left as it was elsewhere, so another form may be lower in them. Each value is for the lowest structure found in which the adsorbate stays whole, counted from the clean slab and the free adsorbate, and is negative for binding. A member that reacted in every start, or in effect in its lowest structure, is missing. Reactions weren't searched for and no barrier was calculated, so a member with no remark on a lower product may be only metastable too. Members can also differ in their cell, as each one's coverage shows, and unlike surfaces in their slab's thickness and in how fully they're ended. The methods beyond DFT are single points on r²SCAN+rVV10's structures. The RPA takes the whole slab and PBEsol's orbitals, and rSE adds renormalised single excitations. A CCSD(T)-corrected value is RPA+rSE's on the slab, or failing that r²SCAN+rVV10's, plus CCSD(T)'s difference from it on a capped cluster."], "members": [{"member": "TiN(111), with a full layer of NH in the places of the next N", "note": "1.1 per nm²; N bonded to the surface's Ti at 1.92 Å, with 3 Ti–N bonds of the slab opened; the search also met a lower product of a reaction, at -2.29 eV in r²SCAN+rVV10; in r²SCAN+rVV10 its class is unchecked against measurements; in RPA its class is unchecked against measurements", "RPA": -1.4, "r²SCAN+rVV10": -1.74, "rev-vdW-DF2": -1.71, "vdW-DF2": -2.22, "RPBE": -1.64}, {"member": "TiN(111), with a full layer of O in the places of the next N", "note": "1.1 per nm²; N bonded to the surface's Ti at 1.87 Å, with 3 Ti–N bonds of the slab opened; in r²SCAN+rVV10 its class is unchecked against measurements; in RPA its class is unchecked against measurements", "RPA": -2.52, "r²SCAN+rVV10": -2.83, "rev-vdW-DF2": -2.83, "vdW-DF2": -3.37, "RPBE": -2.74}, {"member": "TiN(111), with a full layer of O in the places of the next N, and H on one O in three", "note": "1.1 per nm²; N bonded to the surface's Ti at 1.89 Å, with 3 Ti–N bonds of the slab opened; the search also met a lower product of a reaction, at -3.47 eV in r²SCAN+rVV10; in r²SCAN+rVV10 its class is unchecked against measurements; in RPA its class is unchecked against measurements", "RPA": -1.74, "r²SCAN+rVV10": -2.04, "rev-vdW-DF2": -2.08, "vdW-DF2": -2.62, "RPBE": -2.04}], "agreement": {"margin": 0.05, "all methods": {"on_each_member's_sign": {"agree": 3, "disagree": 0}, "on_each_pair's_order": {"agree": 3, "disagree": 0}}, "r²SCAN+rVV10 against RPA": {"on_each_member's_sign": {"agree": 3, "disagree": 0}, "on_each_pair's_order": {"agree": 3, "disagree": 0}, "mean_difference": -0.317, "mean_absolute_difference_as_percent_of_the_mean_size": 16.8, "mean_absolute_difference_in_changes_between_members_as_percent_of_their_mean_size": 3.6}, "rev-vdW-DF2 against RPA": {"on_each_member's_sign": {"agree": 3, "disagree": 0}, "on_each_pair's_order": {"agree": 3, "disagree": 0}, "mean_difference": -0.32, "mean_absolute_difference_as_percent_of_the_mean_size": 17.0, "mean_absolute_difference_in_changes_between_members_as_percent_of_their_mean_size": 2.7}, "vdW-DF2 against RPA": {"on_each_member's_sign": {"agree": 3, "disagree": 0}, "on_each_pair's_order": {"agree": 3, "disagree": 0}, "mean_difference": -0.85, "mean_absolute_difference_as_percent_of_the_mean_size": 45.1, "mean_absolute_difference_in_changes_between_members_as_percent_of_their_mean_size": 5.4}, "RPBE against RPA": {"on_each_member's_sign": {"agree": 3, "disagree": 0}, "on_each_pair's_order": {"agree": 3, "disagree": 0}, "mean_difference": -0.253, "mean_absolute_difference_as_percent_of_the_mean_size": 13.4, "mean_absolute_difference_in_changes_between_members_as_percent_of_their_mean_size": 7.1}}}]}